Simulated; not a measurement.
{"material": "Im-3m W(110) on R-3m RbTmO₂(0001)", "family": "metals on semiconductors and insulators", "design": {"substrate": "RbTmO2", "film": "W", "fit": 1}, "method": "One abrupt interface between two stoichiometric slabs in vacuum, at 0 K, with the film strained to the substrate. Indices are on the axes of each space group's standard setting. Each crystal was relaxed beforehand in r²SCAN+rVV10 in VASP. The learned potential PET-MAD ranked its faces and endings, and with D3 chose the arrangement, and but for magnetic metals and some other magnets set the film's thinning and inner displacements and each slab's far face, which DFT holds as they are. r²SCAN+rVV10 in our DFT code (PAW, 480 eV, dipole correction) relaxed up to 6 Å on each side of the interface, and the same atoms of each slab alone, for up to three pairs of endings. The values are those of the pair with the highest work of separation less the cost of its two cuts, which is the potential's less what the bare slabs gain in DFT. Band edges are those of the unstrained bulk crystals in HSE06, plus any spin–orbit shift from r²SCAN in VASP, lined up by the atoms' potentials in each slab's middle, and followed to the interface along any field there.", "check_against_measurements": {"summary": "The barriers were compared with published measurements on 249 pairs, whatever face was measured and with a pair's two barriers related by its measured gap, and were 0.45 eV off for electrons and 0.53 for holes (root mean square), with the largest misses on wide gaps. Their differences between two substrates under one metal beat predicting none, though for electrons only narrowly without the gaps of over 5 eV, but those between two metals on one substrate didn't: they were 0.44 eV off against 0.38, though 70% of those measured at 0.2 eV or more had the right sign. The works were compared with those of 62 pairs, mostly from liquid drops on ceramics or glass and then raised by 28% (the median by which the solid metals' calculated surface energies exceed their liquids' measured surface tensions), and were 0.76 J/m² too high on average, most of all on nitrides, SiC and diamond, and their differences were worse than predicting none (1.04 against 0.54 J/m²). The dipole is unchecked. Where two metals' barriers were calculated to differ by 0.65 eV or more, the measured difference was typically a third of that, so a ranking of metals is the calculation's, and may not hold in real contacts. The 25 electron barriers that were calculated at 0.6 eV or less, with 1.5 eV or more for holes, were 0.5 eV too low on average. About a fifth of the library was added after this comparison: most of its magnets, ordered alloys and semimetals, every crystal of over 24 atoms, and those with Pr, Nd or a noble gas. Eleven electron barriers with those metals, seven of them Cr's, were then 0.77 eV off, or 0.43 without Cr on BN, which was 2.2 eV too low. Three more were stopped unfinished.", "properties": {"electron barrier": {"bar": "missed, with an error in a change of substrate of 0.63 eV, against a bar of 0.40 and 1.31 for predicting no change", "least_change_taken_as_resolved": "0.65 eV"}, "hole barrier": {"bar": "missed, with an error in a change of substrate of 0.80 eV, against a bar of 0.40 and 1.71 for predicting no change", "least_change_taken_as_resolved": "0.8 eV"}}, "failed": {"a barrier's change between two metals on one substrate": "an error of 0.44 eV, against a bar of 0.40 and 0.38 for predicting no change", "work of separation": "an error in a change of 1.04 J/m², against a bar of 0.45 and 0.54 for predicting no change"}}, "warnings": ["The 4f electrons of Tm are held in the core, as for a trivalent atom, by pslibrary's PAW files with an added f projector that was set by agreement with VASP.", "Nothing tests how far the two crystals would react in time, or whether this interface could be grown. Other faces, endings or oxygen contents can give very different values."], "caution": "Some of these results are doubtful; see the notes after them.", "substrate": {"formula": "RbTmO2", "space_group": "R-3m", "lattice_lengths_A": [3.403, 3.403, 19.381], "face": "(0001)", "cells_in_the_ending": 2, "outer_planes_before_relaxing": "Rb, O₂ at 2.1 Å", "on_the_relaxed_bare_face": "each element's outermost atom lies at a depth of 0.0 Å for Rb, 1.8 Å for O and 2.9 Å for Tm", "hse06_gap_eV": 5.12, "r2scan_rvv10_gap_without_spin_orbit_coupling_eV": 4.12, "spin_orbit_coupling_included": true, "bare_ionisation_energy_eV": 2.19, "bare_electron_affinity_eV": -2.93}, "film": {"formula": "W", "space_group": "Im-3m", "lattice_lengths_A": [3.159, 3.159, 3.159], "face": "(110)", "cells_in_the_ending": 1, "outer_planes_before_relaxing": "W, W at 2.2 Å", "note": "The lattice lengths are the unstrained crystal's, and the bare levels the strained film's.", "bare_work_function_eV": 4.92}, "fit": "11 cells of W(110) on 8 of RbTmO₂(0001), with [3-3-1] along [1-210], in 80.2 Å² and 162 atoms; the film is strained by +5.0% and −1.5% in the plane and −1.1% along its normal", "values": {"electron_barrier_eV": 4.38, "hole_barrier_eV": 0.74, "work_of_separation_J_per_m2": 0.49, "shortest_distance_across_A": 3.74, "interface_dipole_eV": 3.47}, "standard_errors": {}, "definitions": {"electron_barrier_eV": "The substrate's conduction edge less the Fermi level.", "hole_barrier_eV": "The Fermi level less the substrate's valence edge.", "work_of_separation_J_per_m2": "The energy to part the interface into two relaxed slabs, with the film still strained.", "shortest_distance_across_A": "The shortest distance between an atom of the substrate and one of the film.", "interface_dipole_eV": "How far joining raises the film's levels against the substrate's, from where a common vacuum level puts them."}, "search": ["the learned potential PET-MAD, with D3's dispersion, relaxed 32 placings, and has a work of separation of 0.60 J/m² for this one", "RbTmO₂(0001) is made neutral by a partly filled outer plane, and ends, before relaxing and in 2 cells of its face, in Rb, O₂ at 2.1 Å", "the potential has no spin, and was given Y in place of Tm"], "other_endings": [], "bonding": "shortest distance across 3.74 Å (W–Rb, the film's atom first); contacts within 1.17 times their covalent radii and 0.7 Å of both atoms' shortest: W–Rb 13.7 per nm² at 3.74–4.46 Å", "structure": {"cell_A": [[-6.807, 0.0, 0.0], [0.0, -11.789, 0.0], [0.0, 0.0, 48.0]], "symbols": "Rb O O Tm Tm O O Rb Rb O O Tm Tm O O Rb Rb O O Tm Tm O O Rb Rb O O Tm Tm O O Rb Rb O O Tm Tm O O Rb Rb O O Tm Tm O O Rb Rb O O Tm Tm O O Rb Rb O O Tm Tm O O Rb Rb O O Tm Tm O O Rb Rb O O Tm Tm O O Rb Rb O O Tm Tm O O Rb Rb O O Tm Tm O O Rb W W W W W W W W W W W W W W W W W W W W W W W W W W W W W W W W W W W W W W W W W W W W W W W W W W W W W W W W W W W W W W W W W W", "substrate_atoms": 96, "positions_from_the_learned_potential_A": [[-5.23, -8.92, 7.19], [-6.77, -9.8, 9.14], [-5.17, -6.91, 9.04], [-3.4, -7.85, 10.15], [-0.01, -7.86, 10.29], [-5.08, -8.83, 11.44], [-1.74, -8.86, 11.39], [-5.1, -6.88, 13.49], [-6.81, -9.82, 13.49], [-0.0, -7.86, 15.6], [-3.4, -7.86, 15.6], [-1.7, -8.84, 16.72], [-5.1, -8.84, 16.72], [-5.1, -6.88, 17.84], [-6.81, -9.82, 17.84], [-3.4, -7.86, 19.95], [-6.81, -7.86, 19.95], [-5.13, -8.85, 21.93], [-3.38, -5.88, 21.98], [-0.01, -9.83, 23.26], [-5.1, -6.88, 23.13], [-3.45, -7.89, 24.25], [-6.76, -7.83, 24.33], [-4.99, -8.79, 26.28], [-0.13, -5.97, 7.19], [-1.66, -6.85, 9.14], [-0.06, -3.96, 9.04], [-5.1, -4.91, 10.15], [-1.71, -4.92, 10.29], [-6.78, -5.88, 11.44], [-3.44, -5.91, 11.39], [-6.81, -3.93, 13.49], [-1.7, -6.88, 13.49], [-1.7, -4.91, 15.6], [-5.1, -4.91, 15.6], [-3.4, -5.89, 16.72], [-6.81, -5.89, 16.72], [-6.81, -3.93, 17.84], [-1.7, -6.88, 17.84], [-5.1, -4.91, 19.95], [-1.7, -4.91, 19.95], [-0.02, -5.91, 21.94], [-5.08, -2.93, 21.98], [-1.71, -6.88, 23.26], [-6.8, -3.93, 23.13], [-5.15, -4.94, 24.25], [-1.65, -4.88, 24.33], [-6.72, -5.85, 26.29], [-3.53, -0.07, 7.19], [-5.06, -0.96, 9.14], [-3.47, -9.86, 9.04], [-1.7, -10.8, 10.15], [-5.12, -10.81, 10.29], [-3.38, -11.77, 11.44], [-0.04, -0.02, 11.39], [-3.4, -9.82, 13.49], [-5.1, -0.98, 13.49], [-5.1, -10.81, 15.6], [-1.7, -10.81, 15.6], [-6.81, -0.0, 16.72], [-3.4, -0.0, 16.72], [-3.4, -9.82, 17.84], [-5.1, -0.98, 17.84], [-1.7, -10.81, 19.95], [-5.1, -10.81, 19.95], [-3.43, -0.01, 21.93], [-1.68, -8.82, 21.98], [-5.12, -0.99, 23.26], [-3.4, -9.82, 23.12], [-1.75, -10.83, 24.24], [-5.05, -10.77, 24.33], [-3.26, -11.72, 26.28], [-1.83, -3.02, 7.19], [-3.36, -3.9, 9.14], [-1.77, -1.02, 9.04], [-6.8, -1.96, 10.15], [-3.42, -1.97, 10.29], [-1.68, -2.93, 11.44], [-5.14, -2.97, 11.39], [-1.7, -0.98, 13.49], [-3.4, -3.93, 13.49], [-3.4, -1.96, 15.6], [-0.0, -1.96, 15.6], [-5.1, -2.95, 16.72], [-1.7, -2.95, 16.72], [-1.7, -0.98, 17.84], [-3.4, -3.93, 17.84], [-6.81, -1.96, 19.95], [-3.4, -1.96, 19.95], [-1.73, -2.96, 21.93], [-6.78, -11.77, 21.98], [-3.42, -3.94, 23.27], [-1.7, -0.98, 23.12], [-0.05, -1.99, 24.24], [-3.35, -1.93, 24.33], [-1.57, -2.87, 26.29], [-0.55, -8.47, 40.81], [-0.86, -10.07, 38.7], [-0.55, -8.47, 36.49], [-0.86, -10.08, 34.28], [-0.55, -8.47, 32.07], [-0.86, -10.08, 29.94], [-2.41, -6.32, 40.81], [-2.72, -7.93, 38.7], [-2.41, -6.33, 36.49], [-2.72, -7.93, 34.28], [-2.41, -6.33, 32.07], [-2.72, -7.94, 29.94], [-3.03, -9.54, 40.81], [-3.34, -11.15, 38.7], [-3.03, -9.54, 36.49], [-3.34, -11.15, 34.28], [-3.03, -9.54, 32.08], [-3.34, -11.15, 29.96], [-4.89, -7.39, 40.81], [-5.19, -9.0, 38.7], [-4.88, -7.4, 36.49], [-5.19, -9.01, 34.29], [-4.88, -7.4, 32.08], [-5.2, -9.0, 29.96], [-6.74, -5.25, 40.81], [-0.24, -6.86, 38.7], [-6.74, -5.25, 36.49], [-0.24, -6.86, 34.28], [-6.74, -5.25, 32.08], [-0.24, -6.86, 29.96], [-1.79, -3.11, 40.81], [-2.1, -4.72, 38.7], [-1.79, -3.11, 36.49], [-2.1, -4.72, 34.28], [-1.79, -3.11, 32.08], [-2.1, -4.72, 29.95], [-4.27, -4.18, 40.81], [-4.57, -5.79, 38.7], [-4.27, -4.18, 36.49], [-4.57, -5.79, 34.28], [-4.27, -4.18, 32.07], [-4.57, -5.79, 29.95], [-6.12, -2.04, 40.81], [-6.43, -3.64, 38.7], [-6.12, -2.04, 36.49], [-6.43, -3.65, 34.28], [-6.12, -2.04, 32.07], [-6.43, -3.65, 29.95], [-1.17, -11.68, 40.81], [-1.48, -1.5, 38.7], [-1.17, -11.68, 36.49], [-1.48, -1.5, 34.28], [-1.17, -11.68, 32.07], [-1.48, -1.51, 29.95], [-3.65, -0.96, 40.81], [-3.95, -2.57, 38.7], [-3.65, -0.97, 36.49], [-3.96, -2.58, 34.28], [-3.65, -0.97, 32.08], [-3.95, -2.57, 29.95], [-5.5, -10.61, 40.81], [-5.81, -0.43, 38.7], [-5.5, -10.61, 36.49], [-5.81, -0.43, 34.28], [-5.5, -10.62, 32.08], [-5.81, -0.43, 29.94]], "relaxed_positions_A": [[-5.23, -8.92, 7.19], [-6.77, -9.8, 9.14], [-5.17, -6.91, 9.04], [-3.4, -7.85, 10.15], [-0.01, -7.86, 10.29], [-5.08, -8.83, 11.44], [-1.74, -8.86, 11.39], [-5.1, -6.88, 13.49], [-6.81, -9.82, 13.49], [0.0, -7.86, 15.6], [-3.4, -7.86, 15.6], [-1.7, -8.84, 16.72], [-5.1, -8.84, 16.72], [-5.1, -6.88, 17.84], [-6.81, -9.82, 17.84], [-3.4, -7.86, 19.95], [-6.81, -7.86, 19.95], [-5.13, -8.86, 22.01], [-3.38, -5.88, 22.06], [-0.01, -9.83, 23.25], [-5.1, -6.87, 23.12], [-3.45, -7.89, 24.2], [-6.75, -7.83, 24.29], [-5.0, -8.78, 26.22], [-0.13, -5.97, 7.19], [-1.66, -6.85, 9.14], [-0.06, -3.96, 9.04], [-5.1, -4.91, 10.15], [-1.71, -4.92, 10.29], [-6.78, -5.88, 11.44], [-3.44, -5.91, 11.39], [-6.81, -3.93, 13.49], [-1.7, -6.88, 13.49], [-1.7, -4.91, 15.6], [-5.1, -4.91, 15.6], [-3.4, -5.89, 16.72], [-6.81, -5.89, 16.72], [-6.81, -3.93, 17.84], [-1.7, -6.88, 17.84], [-5.1, -4.91, 19.95], [-1.7, -4.91, 19.95], [-0.02, -5.91, 22.01], [-5.08, -2.93, 22.06], [-1.71, -6.88, 23.25], [-6.8, -3.93, 23.12], [-5.15, -4.94, 24.2], [-1.65, -4.88, 24.29], [-6.71, -5.84, 26.22], [-3.53, -0.07, 7.19], [-5.06, -0.96, 9.14], [-3.47, -9.86, 9.04], [-1.7, -10.8, 10.15], [-5.12, -10.81, 10.29], [-3.38, -11.77, 11.44], [-0.04, -0.02, 11.39], [-3.4, -9.82, 13.49], [-5.1, -0.98, 13.49], [-5.1, -10.81, 15.6], [-1.7, -10.81, 15.6], [-6.81, 0.0, 16.72], [-3.4, 0.0, 16.72], [-3.4, -9.82, 17.84], [-5.1, -0.98, 17.84], [-1.7, -10.81, 19.95], [-5.1, -10.81, 19.95], [-3.43, -0.01, 22.01], [-1.67, -8.82, 22.06], [-5.12, -0.99, 23.25], [-3.4, -9.82, 23.12], [-1.75, -10.83, 24.19], [-5.05, -10.77, 24.29], [-3.29, -11.72, 26.22], [-1.83, -3.02, 7.19], [-3.36, -3.9, 9.14], [-1.77, -1.02, 9.04], [-6.8, -1.96, 10.15], [-3.42, -1.97, 10.29], [-1.68, -2.93, 11.44], [-5.14, -2.97, 11.39], [-1.7, -0.98, 13.49], [-3.4, -3.93, 13.49], [-3.4, -1.96, 15.6], [0.0, -1.96, 15.6], [-5.1, -2.95, 16.72], [-1.7, -2.95, 16.72], [-1.7, -0.98, 17.84], [-3.4, -3.93, 17.84], [-6.81, -1.96, 19.95], [-3.4, -1.96, 19.95], [-1.73, -2.96, 22.01], [-6.78, -11.77, 22.06], [-3.42, -3.94, 23.25], [-1.7, -0.98, 23.12], [-0.05, -1.99, 24.19], [-3.35, -1.93, 24.29], [-1.59, -2.88, 26.22], [-0.55, -8.47, 40.81], [-0.86, -10.08, 38.7], [-0.55, -8.47, 36.49], [-0.86, -10.08, 34.28], [-0.55, -8.47, 32.07], [-0.86, -10.08, 29.93], [-2.41, -6.32, 40.81], [-2.72, -7.93, 38.7], [-2.41, -6.33, 36.49], [-2.72, -7.94, 34.28], [-2.41, -6.33, 32.08], [-2.72, -7.93, 29.94], [-3.03, -9.54, 40.81], [-3.34, -11.15, 38.7], [-3.03, -9.54, 36.49], [-3.34, -11.15, 34.28], [-3.03, -9.54, 32.08], [-3.34, -11.15, 29.95], [-4.89, -7.4, 40.81], [-5.19, -9.01, 38.7], [-4.88, -7.4, 36.49], [-5.19, -9.01, 34.28], [-4.88, -7.4, 32.08], [-5.19, -9.01, 29.95], [-6.74, -5.25, 40.81], [-0.24, -6.86, 38.7], [-6.74, -5.26, 36.49], [-0.24, -6.86, 34.28], [-6.74, -5.26, 32.08], [-0.24, -6.87, 29.95], [-1.79, -3.11, 40.81], [-2.1, -4.72, 38.7], [-1.79, -3.11, 36.49], [-2.1, -4.72, 34.28], [-1.79, -3.11, 32.08], [-2.1, -4.72, 29.94], [-4.27, -4.18, 40.81], [-4.57, -5.79, 38.7], [-4.27, -4.18, 36.49], [-4.57, -5.79, 34.28], [-4.27, -4.18, 32.07], [-4.57, -5.79, 29.94], [-6.12, -2.04, 40.81], [-6.43, -3.65, 38.7], [-6.12, -2.04, 36.49], [-6.43, -3.65, 34.28], [-6.12, -2.04, 32.07], [-6.43, -3.65, 29.94], [-1.17, -11.68, 40.81], [-1.48, -1.5, 38.7], [-1.17, -11.69, 36.49], [-1.48, -1.5, 34.28], [-1.17, -11.69, 32.07], [-1.48, -1.5, 29.95], [-3.65, -0.97, 40.81], [-3.95, -2.57, 38.7], [-3.65, -0.97, 36.49], [-3.96, -2.58, 34.28], [-3.65, -0.97, 32.08], [-3.96, -2.58, 29.94], [-5.5, -10.61, 40.81], [-5.81, -0.43, 38.7], [-5.5, -10.61, 36.49], [-5.81, -0.43, 34.28], [-5.5, -10.62, 32.08], [-5.81, -0.43, 29.94]], "largest_force_eV_per_A": 0.026}, "notes_on_the_results": {"known_limit": "Against measurements of liquid metals on crystals with a gap, this method's works of separation did worse than predicting no change. They are those of ideal, clean faces, and can be many times the measured ones, above all on diamond, SiC and nitrides. Where our DFT code holds a lanthanide's 4f shell in the core, it uses pslibrary's PAW files with an added f projector. That projector was set by agreement with VASP, so a repeat in VASP isn't wholly independent. ", "warnings": ["Alone, the slab of RbTmO₂ has states deep in its gap, as a face that isn't fully reconstructed does. Its bare levels, the dipole and the work may therefore be far from a real surface's, and so may the line-up where the crystals hardly bond."]}, "run_times": ["structure search with the learned potential PET-MAD and D3 (162 atoms): 135 s on 16 vCPUs (AMD EPYC).", "r²SCAN+rVV10 potentials and edges of a bulk crystal in our DFT code (4 atoms): 5 s on 16 vCPUs (AMD EPYC).", "HSE06 band edges of a bulk crystal in our DFT code (4 atoms): 40 s on 16 vCPUs (AMD EPYC).", "r²SCAN+rVV10 relaxation of a slab in our DFT code, 2 runs (66 to 162 atoms): 104 to 1,834 s each on 16 vCPUs (Intel Xeon).", "r²SCAN+rVV10 single point of a slab in our DFT code (162 atoms): 678 s on 60 vCPUs (Intel Xeon).", "r²SCAN+rVV10 relaxation of a slab in our DFT code (96 atoms): 346 s on 16 vCPUs (Intel Xeon).", "r²SCAN+rVV10 single point of a slab in our DFT code, 2 runs (66 to 96 atoms): 159 to 168 s each on 16 vCPUs (Intel Xeon)."]}